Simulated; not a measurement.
{"subject": "a clean grain boundary", "material": "TaC (rock salt)", "boundary": "Σ83 (735)[11-2] symmetric tilt boundary", "method": "Plane-wave PAW DFT in our DFT code, at 0 K, without vibrations or spin–orbit coupling. The cell is a periodic bicrystal of 100 atoms, with two equivalent boundaries about 13 Å apart. r²SCAN relaxed its atoms (to 0.01 eV/Å, from a shaken start in place of the program's test for saddles) and its third vector, with the other two held at r²SCAN's bulk lattice. The boundary's energy is the bicrystal's excess over the perfect crystal, on the same k-points in the plane. The work of separation is the energy to part one boundary into two faces in the same repeat, so it has no plastic work and no larger reconstruction. The faces are as the cut leaves them, and may keep part of the boundary. They may also be rough, or rebuild within that repeat as they relax. r²SCAN relaxed the faces on a coarser mesh, and their energy is on the bicrystal's. The values in PBEsol and RPBE are single points on r²SCAN's structures, scaled evenly to each method's own bulk volume. The bicrystal's mesh has 74 k-points, a Gaussian smearing of 0.15 eV is extrapolated to none, and the smooth cutoff's middle is 450 eV in r²SCAN, 450 eV in PBEsol and 450 eV in RPBE. The search for lower electronic states was on for these energies.", "search": "Potentials only proposed the structures. 949 trials, many with annealing, varied the grains' slide and the boundary's number of atoms, in repeats of up to 2 coincidence cells, at the crystal's own composition. Most ran on the learned potential NEP89, and the learned potential PET-MAD ranked the best. The first two searches, which were independent, ended on the same energy. r²SCAN relaxed 5 candidates, and this is the lowest that ended soundly, or the simplest within 0.003 J/m² plus 0.7% of it. The cut is the weakest that the potential found in 744 trials, in the boundary's own repeat and a larger one. It tried flat and wavy cuts, and others from annealing which side each atom goes to, on a fitted count of broken bonds.", "lab_check": "Our energies of conducting compounds' boundaries have no lab check, as we found no usable measurement.", "our_tests": "These are of samples from all our crystals. Of 62 boundaries searched again, about three times as long and from other seeds, 4 fell by 3 to 5% in energy and no other by over 1%. In 30, grains 1.7 times as thick changed the energy by 1.3% on average (at most 6.5%), and the excess volume by 0.03 Å (10% of its mean). Relaxing 13 again, with no symmetry and the program's own tolerances and test for saddles, left 12 within 0.5%, while one grain of the other transformed. On six, VASP's r²SCAN was within 3% of our DFT code's in the work of separation, and in the energy within 4%, or 0.003 J/m² for a twin of 0.02.", "doubts": ["Its work of separation is an upper bound, as a larger repeat or a further search may find a weaker cut."], "geometry": {"relation": "The upper grain is the lower one turned by 180° about the boundary's normal.", "disorientation_deg": 42.7, "lower_grain's_directions": {"x": "[11-2]", "y": "[-11 19 4]"}, "r²SCAN_lattice_constants_A": [4.462, 4.462, 4.462], "in_series": ["symmetric tilt about [11-2], at 143.8° (the tilt angle, which is 0° on (1-10))"]}, "boundary_energy_J_m2": {"r²SCAN": 2.445, "PBEsol": 2.539, "RPBE": 2.252}, "work_of_separation_J_m2": {"r²SCAN": 3.86, "PBEsol": 4.12, "RPBE": 3.13}, "agreement": "The methods agree on the sign of the boundary's energy, and span 12% of r²SCAN's value. The methods agree on the sign of the work of separation, and span 26% of r²SCAN's value.", "r²SCAN_plain_faces": {"about": "r²SCAN relaxed the perfect crystal's slab, 14 Å thick or more and in its smallest repeat, at the flat cut on this plane that the potential found weakest. Where the grains' planes differ, it's the mean of their two slabs. They weren't rebuilt, and here lie well above the faces that the boundary's own cut leaves. The work to those faces is the work of that cleaving less the boundary's energy.", "work_of_cleaving_the_perfect_crystal_J_m2": 6.98, "work_of_separation_to_those_faces_J_m2": 4.53}, "r²SCAN_form": {"about": "A bond joins unlike atoms within 2.79 Å, so any between like atoms go uncounted. An atom is disturbed if its nearest shells, of twelve or more atoms, lie, as a root mean square, over a tenth of the shortest bond from their places in either grain. A hole's radius is the distance from its middle to the nearest nucleus. Counts are for one boundary.", "excess_volume_A3_per_A2": 0.34, "repeat_in_coincidence_cells": 1, "repeat's_area_A2": 45.3, "the_boundary's_plane_is": "no mirror or glide plane", "disturbed_atoms_per_nm2": 48.5, "net_bonds_missing_per_nm2": 11.0, "bonds_cut_in_separation_per_nm2": 26.5, "shortest_distances_A": {"bicrystal": {"C–C": 1.56, "C–Ta": 2.07, "Ta–Ta": 2.71}, "bulk": {"C–C": 3.16, "C–Ta": 2.23, "Ta–Ta": 3.16}}, "roomiest_hole's_radius_A": {"bicrystal": 2.09, "bulk": 1.93}}, "r²SCAN_sites": {"about": "The 12 most disturbed of the boundary's unlike sites, and then the bulk's.", "columns": ["element", "height_over_the_boundary_A", "in_each_repeat", "bonds", "shortest_bond_A", "mean_bond_A", "voronoi_volume_A3", "bader_charge_e"], "rows": [["Ta", 0.2, 1, 5, 2.07, 2.12, 11.6, 1.62], ["C", 0.24, 1, 5, 2.14, 2.18, 12.0, -1.8], ["Ta", -1.15, 1, 5, 2.1, 2.22, 12.5, 1.67], ["Ta", 0.18, 1, 6, 2.23, 2.29, 13.0, 1.75], ["C", 0.29, 1, 7, 2.13, 2.47, 13.2, -1.79], ["C", -1.26, 1, 5, 2.07, 2.17, 12.1, -1.85], ["C", -0.58, 1, 5, 2.16, 2.28, 10.5, -1.4], ["Ta", 0.94, 1, 4, 2.08, 2.17, 14.3, 1.77], ["C", 0.98, 1, 5, 2.17, 2.27, 10.4, -1.41], ["Ta", 1.56, 1, 5, 2.1, 2.21, 12.3, 1.56], ["Ta", -1.38, 1, 6, 2.14, 2.28, 11.6, 1.99], ["C", -1.64, 1, 5, 2.1, 2.22, 12.6, -1.84], ["Ta", "bulk", null, 6, 2.23, 2.23, 11.1, 2.01], ["C", "bulk", null, 6, 2.23, 2.23, 11.1, -2.01]]}, "r²SCAN_other_forms": [{"repeat_in_coincidence_cells": 1, "boundary_energy_J_m2": 2.582, "excess_volume_A3_per_A2": 0.55}, {"repeat_in_coincidence_cells": 2, "boundary_energy_J_m2": 2.633, "excess_volume_A3_per_A2": 0.38}], "r²SCAN_structure": {"about": "The relaxed bicrystal, in Cartesian Å. One boundary lies at z = 12.58, and the other at about 0.", "cell": [[5.465, 0.0, 0.0], [-0.911, 8.298, 0.0], [0.0, 0.0, 25.161]], "atoms": ["Ta -0.08 6.32 0.18", "Ta 2.79 7.83 0.20", "C 1.74 2.90 0.24", "C 4.51 1.50 0.29", "Ta 2.58 4.75 0.94", "C 0.80 8.21 0.98", "Ta -0.04 3.23 1.56", "C 3.67 6.63 1.65", "Ta 2.69 1.83 1.83", "C 0.88 5.19 2.04", "Ta 0.02 0.27 2.38", "C 3.56 3.72 2.55", "Ta 1.81 7.07 2.86", "C 0.89 2.17 3.11", "Ta 4.56 5.56 3.25", "C 3.61 0.68 3.57", "Ta 1.81 4.07 3.82", "C -0.03 7.47 4.05", "Ta 4.47 2.58 4.30", "C 2.70 5.99 4.53", "Ta 1.78 1.10 4.76", "C -0.04 4.48 5.05", "Ta 3.63 7.89 5.28", "C 2.70 2.97 5.54", "Ta 0.84 6.40 5.77", "C -0.03 1.49 6.02", "Ta 3.58 4.90 6.27", "C 1.79 8.28 6.51", "Ta 0.89 3.36 6.74", "C 4.49 6.79 6.98", "Ta 3.64 1.87 7.30", "C 1.77 5.29 7.47", "Ta 0.88 0.36 7.76", "C 4.52 3.78 7.95", "Ta 2.68 7.16 8.27", "C 1.80 2.27 8.46", "Ta -0.06 5.69 8.64", "C 4.51 0.78 8.97", "Ta 2.65 4.18 9.22", "C 0.89 7.56 9.48", "Ta 0.03 2.69 9.73", "C 3.57 6.07 9.93", "Ta 2.73 1.28 10.20", "C 0.87 4.58 10.40", "Ta 4.46 7.98 10.60", "C 3.65 3.08 10.94", "Ta 1.78 6.34 11.20", "C 0.84 1.60 11.32", "Ta 4.49 4.94 11.43", "C 3.73 0.07 12.00", "Ta 4.63 1.97 12.77", "Ta 1.76 0.47 12.79", "C 2.81 5.39 12.82", "C 0.05 6.80 12.87", "Ta 1.97 3.54 13.52", "C 3.75 0.09 13.56", "Ta 4.59 5.07 14.14", "C 0.89 1.67 14.23", "Ta 1.86 6.47 14.41", "C 3.67 3.11 14.62", "Ta 4.54 8.03 14.96", "C 0.99 4.58 15.13", "Ta 2.75 1.23 15.45", "C 3.66 6.13 15.69", "Ta -0.01 2.74 15.83", "C 0.95 7.62 16.15", "Ta 2.75 4.23 16.40", "C 4.58 0.83 16.63", "Ta 0.08 5.71 16.88", "C 1.86 2.31 17.12", "Ta 2.77 7.19 17.34", "C 4.59 3.82 17.63", "Ta 0.93 0.40 17.86", "C 1.85 5.33 18.12", "Ta 3.71 1.90 18.35", "C 4.58 6.81 18.60", "Ta 0.97 3.39 18.85", "C 2.76 0.02 19.09", "Ta 3.66 4.94 19.32", "C 0.06 1.50 19.56", "Ta 0.91 6.43 19.88", "C 2.79 3.01 20.05", "Ta 3.68 7.94 20.34", "C 0.03 4.51 20.53", "Ta 1.88 1.14 20.85", "C 2.75 6.02 21.04", "Ta 4.61 2.61 21.22", "C 0.04 7.52 21.55", "Ta 1.90 4.11 21.80", "C 3.67 0.73 22.06", "Ta 4.52 5.61 22.31", "C 0.98 2.22 22.51", "Ta 1.83 7.02 22.78", "C 3.69 3.72 22.98", "Ta 0.10 0.32 23.18", "C 0.90 5.22 23.52", "Ta 2.78 1.96 23.78", "C 3.72 6.70 23.90", "Ta 0.06 3.36 24.01", "C 0.82 8.23 24.58"]}, "run_times": ["search for the boundary's low forms, on the learned potential NEP89 (in LAMMPS) and the learned potential PET-MAD, 2 runs: 1,009 to 1,066 s each on 16 vCPUs (AMD EPYC).", "r²SCAN relaxation of the bulk, in our DFT code (2 atoms): 16 s on 16 vCPUs (AMD EPYC).", "r²SCAN relaxation of one form of the boundary, with single points of it and of the perfect crystal, in our DFT code, 4 runs (100 atoms): 810 to 3,372 s each on 16 vCPUs (AMD EPYC, Intel Xeon).", "r²SCAN relaxation of one form of the boundary, with single points of it and of the perfect crystal, in our DFT code (196 atoms): 2,080 s on 32 vCPUs (Intel Xeon).", "r²SCAN single points of the bicrystal and the perfect crystal, in our DFT code, 3 runs (100 to 196 atoms): 59 to 76 s each on one H100.", "search for the weakest cut, on the learned potential PET-MAD, 2 runs (100 to 200 atoms): 115 to 222 s each on 16 vCPUs (AMD EPYC, Intel Xeon).", "r²SCAN relaxation and single point of the cleaved cell, in our DFT code, 4 runs (58 to 100 atoms): 65 to 97 s each on one H100.", "search for the weakest cut, by annealing on broken bonds and then on the learned potential PET-MAD, 2 runs (100 to 200 atoms): 147 to 277 s each on 16 vCPUs (Intel Xeon).", "PBEsol relaxation of the bulk, in our DFT code (2 atoms): 16 s on 16 vCPUs (AMD EPYC).", "PBEsol single points of the bicrystal and the perfect crystal, in our DFT code (100 atoms): 41 s on one H100.", "PBEsol single point of the cleaved cell, in our DFT code (100 atoms): 37 s on one H100.", "RPBE relaxation of the bulk, in our DFT code (2 atoms): 18 s on 16 vCPUs (AMD EPYC).", "RPBE single points of the bicrystal and the perfect crystal, in our DFT code (100 atoms): 43 s on one H100.", "RPBE single point of the cleaved cell, in our DFT code (100 atoms): 36 s on one H100.", "search for the perfect crystal's weakest flat cut, on the learned potential PET-MAD (58 atoms): 40 s on 8 vCPUs (AMD EPYC)."]}